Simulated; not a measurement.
{"property": "the segregation of a surface solute to a step, and its effect on the step's energy", "crystal": "fcc Cu", "terrace": "(100)", "step": "the step along [011]", "guest": "Al", "series": ["Solutes at the step along [011] on Cu(100), by the guest", "Al as a solute at steps, by the surface and its step"], "method": "Plane-wave PAW DFT in VASP 6.6.1, in r²SCAN+rVV10, PBEsol and RPBE, with the datasets Al and Cu (made for PBE), a cutoff of 400 eV and 0.3 eV of first-order Methfessel–Paxton smearing, from which the energies are extrapolated to none. In rVV10, b is 11.95. PBEsol relaxed the atoms, keeping their symmetry, until no force passed 0.018 eV/Å, with rough real-space projectors and 12 k-points in the whole zone. Each method's energy is a single point on that structure, stretched to the method's own bulk lattice, on 39 k-points in PBEsol and as dense a mesh in the others. The runs have no spin. There is no spin–orbit, zero-point or thermal term. No reconstruction was tried, though some real faces and edges have one. The slab is a (9 -1 1) vicinal face of 81 atoms, about 6 layers thick with its lowest 39 atoms held, whose terraces are 11.4 Å wide. It has one guest in each 7.6 Å along the steps. The k-mesh is about 1.4 times as dense each way as our usual one. All sites share that cell and k-mesh, and the single points have a dipole correction.", "definitions": "The guest took the place of one Cu atom in the top layer: in the terrace's middle, in the step's edge, or in its foot, which is the lower terrace's first bare row. It was also added against the step, where the next row would begin, and in each sort of hollow in the terrace's middle. Those slabs have one more Cu atom, which is counted at the bulk metal's energy, as if it came from a kink. Deeper sites, kinks and pairs of guests weren't tried, and any of them may lie lower. The binding is the lowest energy in the terrace's middle less the lowest at the step, so a positive one means that the guest gathers at steps. The ratio of occupancies is the Boltzmann factor of that alone, for dilute guests in equilibrium. The change in the step's energy is for moving one guest from the terraces to each 7.6 Å of step. Distances are PBEsol's, with the edge and the terrace's plane taken at the unrelaxed sites, and neighbours' coordinates are along the step, across it towards the lower terrace, and up from the terrace. A change in the work function is from the clean slab's, is converged only to about 0.04 eV, and is left out where a run's density hadn't settled enough for that.", "known_errors": "This method missed our check against 30 observations of whether a guest gathers at steps, which asked it to beat always guessing steps. The sign of r²SCAN+rVV10's binding was right in 27 of the 29 that it was run on, and PBEsol's and RPBE's in 28 of 30, exactly as many as by that guess. Every wrong sign was that of a binding within about 0.06 eV of zero, and r²SCAN+rVV10's for Fe in Pt compared unlike magnetic states. The test is weak: only two of the observed guests stay on terraces, several were seen as rows and not as single atoms, and it doesn't test the binding's size. Those counts are for our usual k-mesh. On a denser one, r²SCAN+rVV10's binding of S on Cu(100) goes from just under zero to 0.02 eV, which makes that sign wrong too. The cell's size is the largest numerical error that we found. In PBEsol tests of guests on Cu, Mo and Ru, terraces about 1.5 times as wide moved the binding by 0.01 to 0.12 eV, which is 5 to 40% of those over 0.1 eV. From five to seven layers, that of Cu in Mo ranged from 0.30 to 0.35 eV. From five to eight, that of In in Cu fell from 0.13 to 0.09 eV, though on a denser k-mesh only from 0.11 to 0.10. Denser meshes moved four guests' bindings by at most 0.02 eV (17%), but that of S on a thinner slab of Cu(100) from 0.03 to 0.06 eV. For 40 guests on Cu and Ag that we chose for their sensitivity to the mesh, one 1.4 times as dense each way as our usual one moved the bindings by a median of 0.03 eV and by at most 0.05 eV, and those over 0.1 eV by 4 to 30%. On Al, a mesh 1.7 times as dense each way as our usual one moved them by up to 0.05 eV, which took that of Ag from 0.25 to 0.20 eV (20%). Relaxing in each method moved those of In and O on Cu, which have no spin, by under 0.01 eV (5%). In r²SCAN+rVV10 it lowered that of Mo in Cu, whose moment differs between methods, by 0.03 eV (19%). Randomly moved starts found no lower site in four cases.", "binding_to_the_step_eV": {"r²SCAN+rVV10": 0.04, "PBEsol": 0.06, "RPBE": 0.12}, "agreement": "Its sign is too close to tell in at least one method, which is within 0.05 eV of zero.", "energies_relative_to_that_in_the_terrace_eV": {"in the edge": {"r²SCAN+rVV10": -0.01, "PBEsol": 0.01, "RPBE": 0.03}, "in the foot": {"r²SCAN+rVV10": -0.04, "PBEsol": -0.06, "RPBE": -0.12}, "added against the step": {"r²SCAN+rVV10": 0.35, "PBEsol": 0.36, "RPBE": 0.36}, "added on the terrace": {"r²SCAN+rVV10": 0.89, "PBEsol": 0.9, "RPBE": 0.82}}, "lowest_at_the_step": {"r²SCAN+rVV10": "in the foot, or in the edge, within 0.05 eV", "PBEsol": "in the foot", "RPBE": "in the foot"}, "check_of_the_k_mesh": "On the relaxations' mesh, which is about 2.1 times as coarse each way, PBEsol's binding changes by +12 meV (22%), and its energies relative to the terrace by up to 39 meV.", "log10_of_the_ratio_of_the_best_step_site's_occupancy_to_the_best_terrace_site's": {"25 °C": {"r²SCAN+rVV10": 0.7, "PBEsol": 0.9, "RPBE": 2.1}, "200 °C": {"r²SCAN+rVV10": 0.4, "PBEsol": 0.6, "RPBE": 1.3}, "400 °C": {"r²SCAN+rVV10": 0.3, "PBEsol": 0.4, "RPBE": 0.9}}, "change_in_the_step's_energy_at_this_coverage_meV_per_ang": {"r²SCAN+rVV10": -5, "PBEsol": -7, "RPBE": -16}, "clean_step_energy_from_thicker_slabs_meV_per_ang": {"r²SCAN+rVV10": 71, "PBEsol": 65, "RPBE": 46}, "sites": [{"site": 1, "place": "in the terrace", "nearest_atoms": "4 Cu of the terrace at 2.51 to 2.53 Å and 4 Cu beneath the surface at 2.56 to 2.57 Å", "above_the_terrace's_plane_ang": 0.05, "energy_relative_to_that_in_the_terrace_eV": {"r²SCAN+rVV10": 0.0, "PBEsol": 0.0, "RPBE": 0.0}, "neighbours_from_the_guest_ang": ["Cu 0.00 2.51 -0.10", "Cu 0.00 -2.52 -0.06", "Cu 2.53 0.00 -0.08", "Cu -2.53 0.00 -0.08", "Cu -1.27 -1.28 -1.83", "Cu 1.27 -1.28 -1.83", "Cu -1.27 1.26 -1.85", "Cu 1.27 1.26 -1.85"]}, {"site": 2, "place": "in the edge", "nearest_atoms": "2 Cu of the foot at 2.50 Å, 2 Cu of the edge at 2.52 Å, 2 Cu beneath the surface at 2.53 Å and 1 Cu of the terrace at 2.53 Å", "beyond_the_edge_ang": -0.02, "above_the_edge_ang": -0.02, "energy_relative_to_that_in_the_terrace_eV": {"r²SCAN+rVV10": -0.01, "PBEsol": 0.01, "RPBE": 0.03}, "neighbours_from_the_guest_ang": ["Cu -1.27 1.34 -1.69", "Cu 1.27 1.34 -1.69", "Cu 2.52 -0.04 -0.07", "Cu -2.52 -0.04 -0.07", "Cu -1.27 -1.26 -1.79", "Cu 1.27 -1.26 -1.79", "Cu 0.00 -2.53 -0.04"]}, {"site": 3, "place": "in the foot", "nearest_atoms": "2 Cu of the edge at 2.48 Å, 1 Cu of the terrace at 2.49 Å, 2 Cu of the foot at 2.54 Å and 5 Cu beneath the surface at 2.57 to 2.69 Å", "beyond_the_edge_ang": 1.38, "above_the_edge_ang": -1.6, "energy_relative_to_that_in_the_terrace_eV": {"r²SCAN+rVV10": -0.04, "PBEsol": -0.06, "RPBE": -0.12}, "neighbours_from_the_guest_ang": ["Cu 1.27 -1.47 1.53", "Cu -1.27 -1.47 1.53", "Cu 0.00 2.48 -0.21", "Cu 2.53 -0.08 -0.10", "Cu -2.53 -0.08 -0.10", "Cu -1.26 1.13 -1.93", "Cu 1.26 1.13 -1.93", "Cu 0.00 -2.67 -0.19", "Cu 1.26 -1.37 -1.94", "Cu -1.26 -1.37 -1.94"]}, {"site": 4, "place": "added against the step", "nearest_atoms": "2 Cu of the foot at 2.43 Å, 1 Cu of the edge at 2.47 Å and 2 Cu of the terrace at 2.48 Å", "beyond_the_edge_ang": 2.45, "above_the_edge_ang": -0.1, "energy_relative_to_that_in_the_terrace_eV": {"r²SCAN+rVV10": 0.35, "PBEsol": 0.36, "RPBE": 0.36}, "change_in_the_work_function_eV": {"PBEsol": -0.11}, "neighbours_from_the_guest_ang": ["Cu -1.32 -1.18 -1.67", "Cu 1.32 -1.18 -1.67", "Cu 0.00 -2.47 0.03", "Cu -1.27 1.37 -1.63", "Cu 1.27 1.37 -1.63"]}, {"site": 5, "place": "added on the terrace", "nearest_atoms": "4 Cu of the terrace at 2.43 Å", "above_the_terrace's_plane_ang": 1.62, "energy_relative_to_that_in_the_terrace_eV": {"r²SCAN+rVV10": 0.89, "PBEsol": 0.9, "RPBE": 0.82}, "change_in_the_work_function_eV": {"PBEsol": -0.14}, "neighbours_from_the_guest_ang": ["Cu 1.29 1.27 -1.62", "Cu -1.29 1.27 -1.62", "Cu 1.29 -1.29 -1.60", "Cu -1.29 -1.29 -1.60"]}], "clean_slab_in_PBEsol": {"work_function_eV": 4.59, "atom_of_the_terrace": {"neighbours_within_3.0_ang": 8, "filled_d_states'_centre_relative_to_the_Fermi_level_eV": -2.44}, "atom_of_the_foot": {"neighbours_within_3.0_ang": 10, "filled_d_states'_centre_relative_to_the_Fermi_level_eV": -2.66}, "atom_of_the_edge": {"neighbours_within_3.0_ang": 7, "filled_d_states'_centre_relative_to_the_Fermi_level_eV": -2.41}}, "bulk_lattices_ang": {"r²SCAN+rVV10": {"a": 3.571}, "PBEsol": {"a": 3.57}, "RPBE": {"a": 3.677}}, "run_times": ["r²SCAN+rVV10 fit of a bulk lattice, in VASP (1 atoms): 269 s on 16 vCPUs (AMD EPYC).", "PBEsol fit of a bulk lattice, in VASP (1 atoms): 50 s on 16 vCPUs (AMD EPYC).", "RPBE fit of a bulk lattice, in VASP (1 atoms): 55 s on 16 vCPUs (AMD EPYC).", "PBEsol relaxation of a slab, in VASP (27 atoms): 529 s on 16 vCPUs (AMD EPYC).", "PBEsol relaxation of a slab, in VASP, 5 runs (81 to 82 atoms): 967 to 1,661 s each on 32 vCPUs (AMD EPYC).", "PBEsol single point of a slab, in VASP, 7 runs (81 to 82 atoms): 979 to 1,765 s each on 32 vCPUs (AMD EPYC, Intel Xeon).", "r²SCAN+rVV10 single point of a slab, in VASP, 5 runs (81 to 82 atoms): 1,601 to 3,830 s each on 32 vCPUs (AMD EPYC, Intel Xeon).", "RPBE single point of a slab, in VASP, 5 runs (81 to 82 atoms): 1,050 to 2,396 s each on 32 vCPUs (AMD EPYC, Intel Xeon)."]}